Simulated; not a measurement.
{"reaction": "MoO2Cl2 + GeH4 → MoH(O)2Cl + GeH3Cl", "what": "Exchange of ligands in the gas: Cl on Mo changes places with H on the Ge of GeH4.", "about": "One reaction of two uncharged molecules in the gas. The first is a precursor for atomic layer or chemical vapour deposition, a fragment of one or the product of its earlier exchanges, and the other a co-reactant, etchant, by-product or radical that it may meet. Such reactions run where doses overlap, and are only analogues of those on a surface. The reaction was listed by rule, so the same pair may react faster in another way, and its molecules may never have been made. Each is taken as a monomer, though some, such as BH3 and many of Al's, dimerise. Formulas show which atoms are joined, and no multiple bonds.", "method": {"program": "PySCF 2.15.1, in Gaussian basis sets with density fitting. Elements beyond Kr have scalar-relativistic core potentials, and lighter ones no relativity.", "search": "The learned potential OrbMol-v2 searched each molecule's shapes, conformers and spins. It sought the path from random guesses with the bonds half made, and by drawing the free molecules together, and followed each saddle down on both sides. Isomers of one complex are taken to interconvert freely.", "structures": "The lowest few forms of each molecule and the lowest path's saddles were relaxed in ωB97X-D3(BJ), in def2-TZVP with def2-SVP on C and H. So were that path's intermediates, and the reactants' complex and the deepest one where the potential binds them by over 34 kJ/mol, in one whole spin. That functional also gave the harmonic vibrations (by finite differences), the dipoles, the Mayer bond orders and the Hirshfeld charges, whose free atoms are spherical, spin-restricted Hartree–Fock ones.", "energies": "Single points on those structures in def2-TZVPD, with no counterpoise correction. ωB97M-V is the main method, and each molecule has the spin that is lowest in it. Open shells are unrestricted, and so is a singlet saddle, pair's complex or molecule with a partly filled d shell, where ωB97X-D3(BJ) finds that lower. Those states were tested for stability only in that functional, from which the others start. The d⁰ molecules of Cr, Ru and Os were tested too, unless a doubt says otherwise, but are taken as open shells only where all four functionals prefer that by 8 kJ/mol or more, since exact exchange favours it. Other singlet molecules are restricted and untested. r²SCAN has no exact exchange, and usually puts barriers too low. Spin–orbit coupling is left out, but for the levels of free O, OH and halogen atoms, which are from separate first-order PBE0 runs in our DFT code.", "CCSD(T)": "On restricted Hartree–Fock orbitals with a frozen core, in def2-TZVPP, plus MP2's change on going to def2-QZVPP. It isn't extrapolated to a complete basis. Transition metals' outer s and p shells, and the d shells of Ga to Br and In to I, are correlated in these valence bases with no counterpoise correction, which overbinds their saddles and complexes (by up to 26 kJ/mol, or 39%, in a few tests in MP2).", "thermal_terms": "Ideal gases at 1 bar, of rigid rotors with unscaled harmonic vibrations, each in one conformer. The entropy of modes under about 100 cm⁻¹ is damped by Grimme's formula. All the methods share these terms.", "rates": "Transition-state theory from the free reactants over each saddle, with Eckart's tunnelling. That is in series with their meeting, as hard spheres 5 Å across, and with the products' parting, by detailed balance with such a meeting (or for a single product, with its falling apart at kT/h). They're forward rates, in the limit of high pressure, with any complex in a steady state. An error of 10 kJ/mol changes one eightfold at 300 °C. The shared entropies' error can be tenfold too, and isn't in the spread."}, "known_errors": ["Against measurements on small molecules, ωB97M-V missed three of our five marks. Its reaction enthalpies are off by 7 kJ/mol on average (8%) in 27 cases with no transition metal, which passed, and by 20 (24%) in 14 with one, which missed. Its 16 rates of abstraction are off threefold on average, which passed. Its 12 other rates are off twentyfold, and their changes between like cases by 106%, which missed. The worst are its only two of transition metals: Ti(NMe2)4 with NH3 is ten million times too slow, for no known reason, and Fe(CO)4 with H2, which changes spin, 20,000 times too fast. Its 20 activation energies are off by 7 kJ/mol (42%), which missed. In that order CCSD(T), which lacks that Ti case, is off by 6%, 16%, elevenfold, eightfold and 21%. Four more cases have no calculated rate. Nearly all the rates are of silanes and germanes, and none is of Mo, W, Ru, Rh or Ir, nor of an exchange between centres, a silylation, an addition to an oxo or a transfer of O.", "In 47 random cases with a rate, most of them small, a separate search from other random starts gave one over ten times higher in 1 (2%), by 300,000 times, and over ten times lower in 2.", "DFT refines only the potential's lowest saddle for a stage, unless that fails. "], "molecules": {"MoO2Cl2": {"spin": "singlet", "reacting_bonds": ["Mo–Cl 2.24 Å, order 1.00"], "charges_e": ["Mo +0.89"], "dipole_D": 1.02, "symmetry_number": 2}, "GeH4": {"spin": "singlet", "reacting_bonds": ["Ge–H 1.53 Å, order 0.96"], "charges_e": ["Ge +0.24"], "dipole_D": 0.0, "symmetry_number": 12}, "MoH(O)2Cl": {"spin": "singlet", "reacting_bonds": ["Mo–H 1.70 Å, order 0.93"], "charges_e": ["Mo +0.86"], "dipole_D": 1.49, "symmetry_number": 1}, "GeH3Cl": {"spin": "singlet", "reacting_bonds": ["Ge–Cl 2.15 Å, order 1.01"], "charges_e": ["Ge +0.33"], "dipole_D": 2.04, "symmetry_number": 3}}, "reaction_enthalpy_at_298_K_kJ_mol": {"ωB97M-V": 54.8, "PW6B95-D3(BJ)": 63.6, "PBE0-D3(BJ)": 64.7, "r²SCAN-D4": 74.9, "CCSD(T)": 65.5, "range": "20.1 kJ/mol, 31% of their mean size", "signs": "agree"}, "of_which_zero_point_kJ_mol": 1.2, "reaction_entropy_at_298_K_J_mol_K": 23.1, "ωB97M-V_reaction_free_energy_at_1_bar_kJ_mol": {"100 °C": 46.1, "200 °C": 43.7, "300 °C": 41.2, "400 °C": 38.8}, "paths": [{"whole_spin": "singlet", "tries": 192, "path": "The lowest found. A lower one may exist.", "stages": [{"saddle_between": "the reactants' complex and the products' complex, by descents in DFT", "imaginary_mode_cm-1": "281i", "enthalpy_over_the_free_reactants_at_298_K_kJ_mol": {"ωB97M-V": 119.7, "PW6B95-D3(BJ)": 115.2, "PBE0-D3(BJ)": 112.8, "r²SCAN-D4": 120.2, "CCSD(T)": 119.2, "range": "7.4 kJ/mol, 6% of their mean size", "signs": "agree"}, "of_which_zero_point_kJ_mol": 5.5, "entropy_at_298_K_J_mol_K": -140.1, "parting": ["Mo–Cl 2.48 Å, order 0.62", "Ge–H 1.81 Å, order 0.36"], "forming": ["Mo–H 1.78 Å, order 0.53", "Ge–Cl 2.49 Å, order 0.48"], "other_bonds_between_the_two": ["Mo–Ge 3.24 Å, order 0.19"], "charge_on_the_first_reactants_atoms_e": -0.15, "structure_Å": "Mo 0.00 0.00 0.00; Cl -2.29 0.92 -0.31; Cl -1.04 -1.25 1.61; O 0.61 -1.08 -1.11; O 1.27 0.74 0.78; Ge -1.24 1.81 -2.38; H -1.18 0.53 -3.20; H -2.56 2.58 -2.51; H -0.11 2.81 -2.71; H 0.03 1.33 -1.19"}]}], "rates": {"°C": [100, 200, 300, 400], "log10_rate_constant_cm3_per_molecule_and_s": {"ωB97M-V": [-30.5, -26.9, -24.5, -22.8], "PW6B95-D3(BJ)": [-29.9, -26.4, -24.1, -22.4], "PBE0-D3(BJ)": [-29.6, -26.1, -23.8, -22.2], "r²SCAN-D4": [-30.6, -26.9, -24.5, -22.8], "CCSD(T)": [-30.5, -26.8, -24.4, -22.7], "range": [1.0, 0.8, 0.7, 0.6]}, "ωB97M-V_log10_chance_per_collision": [-21.0, -17.4, -15.0, -13.4], "ωB97M-V_limited_at_300_°C_by": "a saddle", "ωB97M-V_tunnelling_factor_at_the_highest_saddle": [1.1, 1.0, 1.0, 1.0]}, "run_times": ["search over shapes, conformers and spins, with the learned potential OrbMol-v2, 4 runs (5 atoms): 10 to 24 s each on 4 vCPUs (AMD EPYC, Intel Xeon).", "ωB97X-D3(BJ) relaxations and vibrations, and single points in four functionals, in PySCF, 2 runs (5 atoms): 83 to 182 s each on 8 vCPUs (AMD EPYC, Intel Xeon).", "ωB97X-D3(BJ) relaxations and vibrations, and single points in four functionals, in PySCF, 2 runs (5 atoms): 24 to 82 s each on 4 vCPUs (AMD EPYC).", "search for a reaction's path, with the learned potential OrbMol-v2, 2 runs (10 atoms): 165 to 373 s each on 16 vCPUs (AMD EPYC).", "ωB97X-D3(BJ) saddle search and vibrations, and single points in four functionals, in PySCF (10 atoms): 2,349 s on 8 vCPUs (AMD EPYC).", "CCSD(T) in a triple-zeta basis, and MP2 in that and a quadruple-zeta one, in PySCF (10 atoms): 1,726 s on 16 vCPUs (AMD EPYC).", "CCSD(T) in a triple-zeta basis, and MP2 in that and a quadruple-zeta one, in PySCF, 2 runs (5 atoms): 125 to 304 s each on 8 vCPUs (AMD EPYC).", "CCSD(T) in a triple-zeta basis, and MP2 in that and a quadruple-zeta one, in PySCF, 2 runs (5 atoms): 41 to 44 s each on 4 vCPUs (AMD EPYC)."]}